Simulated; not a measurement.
{"series": "Pairs of Ti on a site of In with a defect on a site of O in bixbyite In2O3, at the charge +2", "what_changes": "the partner", "about": "These values are gathered from the members' own records, and the series may have further members that aren't given here. A pair of members is compared in the methods that have both. The methods disagree on it if two put it in opposite orders, each by more than any stated margin, and it's otherwise too close to tell if one is within that margin. Signs are counted likewise. A percentage is null where the mean size is within the margin. Agreement between methods doesn't show that they're right.", "quantities": [{"quantity": "the relaxation volume with the Fermi level tied to the conduction band's edge, in Å³", "methods_and_checks": ["Plane-wave PAW DFT, from supercells' stresses, with each method on its own lattice. Against measurements, and as a share of their mean size, HSE06 missed the volumes of 12 dopants in Si, Ge, GaAs and diamond by 20% on average, the pressure shifts of 16 levels in Si, Ge, GaAs and InP by 19%, and the traceless dipoles of 6 defects in Si and diamond by 26%, with every clear sign right. Most of those levels' shifts are largely the band's own. No other host was checked, and so no oxide or nitride."], "members": [{"member": "C on a site of O", "HSE06": 12.3, "DD-r²SCAN": 11.6, "r²SCAN": 11.4}, {"member": "N on a site of O", "HSE06": 9.1, "DD-r²SCAN": 8.7, "r²SCAN": 8.4}], "agreement": {"margin": 0.7, "all methods": {"on_each_member's_sign": {"agree": 2, "disagree": 0}, "on_each_pair's_order": {"agree": 1, "disagree": 0}}, "DD-r²SCAN against HSE06": {"on_each_member's_sign": {"agree": 2, "disagree": 0}, "on_each_pair's_order": {"agree": 1, "disagree": 0}, "mean_difference": -0.55, "mean_absolute_difference_as_percent_of_the_mean_size": 5.1, "mean_absolute_difference_in_changes_between_members_as_percent_of_their_mean_size": 9.4}, "r²SCAN against HSE06": {"on_each_member's_sign": {"agree": 2, "disagree": 0}, "on_each_pair's_order": {"agree": 1, "disagree": 0}, "mean_difference": -0.8, "mean_absolute_difference_as_percent_of_the_mean_size": 7.5, "mean_absolute_difference_in_changes_between_members_as_percent_of_their_mean_size": 6.3}}}]}